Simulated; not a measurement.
{"material": "F-43m GaP(110) on Fd-3m MgAl₂O₄(110)", "family": "junctions of semiconductors and insulators", "design": {"substrate": "MgAl2O4", "film": "GaP", "fit": 1}, "method": "One abrupt interface between two stoichiometric slabs in vacuum, at 0 K, with the film strained to the substrate. Indices are on the axes of each space group's standard setting. Each crystal was relaxed beforehand in r²SCAN+rVV10 in VASP. The learned potential PET-MAD ranked its faces and endings, and with D3 chose the arrangement, and but for magnetic metals and some other magnets set the film's thinning and inner displacements and each slab's far face, which DFT holds as they are. r²SCAN+rVV10 in our DFT code (PAW, 480 eV, dipole correction) relaxed up to 6 Å on each side of the interface, and the same atoms of each slab alone, for up to three pairs of endings. The values are those of the pair with the highest work of separation less the cost of its two cuts, which is the potential's less what the bare slabs gain in DFT. Band edges are those of the unstrained bulk crystals in HSE06, plus any spin–orbit shift from r²SCAN in VASP, lined up by the atoms' potentials in each slab's middle, and followed to the interface along any field there.", "check_against_measurements": {"summary": "The valence offsets were compared with published measurements on 103 pairs, whatever face was measured, and the conduction offsets on 40, many of them derived from measured gaps. They were 0.91 and 0.93 eV off (root mean square). Half of the valence offsets were within 0.38 eV, but 19 missed by over 1 eV, and the worst by 3.9 eV. Sorted afterwards, those with a face that is said to be made neutral by a partly filled plane, or with a warning of a field, did no better than predicting no change, and those with a gap of over 6 eV were about 1.2 eV off. The work and the dipole are unchecked. About a fifth of the library was added after this comparison: most of its magnets, ordered alloys and semimetals, every crystal of over 24 atoms, and those with Pr, Nd or a noble gas.", "properties": {"valence offset": {"bar": "missed, with a mean error in a change of 0.92 eV, against a bar of 0.35 and 1.76 for predicting no change", "least_change_taken_as_resolved": "0.95 eV"}, "conduction offset": {"bar": "missed, with a mean error in a change of 0.70 eV, against a bar of 0.35 and 1.42 for predicting no change", "least_change_taken_as_resolved": "0.95 eV"}}}, "known_limit": "Our DFT code often warns that a k-mesh, which is shifted off Γ, lacks the crystal's symmetry. For 107 bulk crystals with that warning, the HSE06 gaps were within 0.1 eV of VASP's. Its effect on the slabs is untested.", "warnings": ["Nothing tests how far the two crystals would react in time, or whether this interface could be grown. Other faces, endings or oxygen contents can give very different values."], "caution": "Some of these results are doubtful; see the notes after them.", "substrate": {"formula": "MgAl2O4", "space_group": "Fd-3m", "lattice_lengths_A": [8.062, 8.062, 8.062], "face": "(110)", "cells_in_the_ending": 1, "outer_planes_before_relaxing": "AlO, O at 0.3 Å, Mg₂Al₂O₄ at 1.6 Å, Al₂O₂ at 2.9 Å (the cut goes through a plane of Al₂O₂, and leaves it partly filled, with AlO)", "on_the_relaxed_bare_face": "each element's outermost atom lies at a depth of 0.0 Å for O, 0.3 Å for Al and 1.2 Å for Mg", "hse06_gap_eV": 7.27, "r2scan_rvv10_gap_without_spin_orbit_coupling_eV": 6.22, "spin_orbit_coupling_included": false, "bare_ionisation_energy_eV": 8.0, "bare_electron_affinity_eV": 0.73}, "film": {"formula": "GaP", "space_group": "F-43m", "lattice_lengths_A": [5.434, 5.434, 5.434], "face": "(110)", "cells_in_the_ending": 1, "outer_planes_before_relaxing": "GaP, GaP at 1.9 Å", "on_the_relaxed_bare_face": "each element's outermost atom lies at a depth of 0.0 Å for P and 0.6 Å for Ga", "note": "The lattice lengths are the unstrained crystal's, and the bare levels the strained film's.", "hse06_gap_eV": 2.21, "r2scan_rvv10_gap_without_spin_orbit_coupling_eV": 1.79, "spin_orbit_coupling_included": true, "bare_ionisation_energy_eV": 5.88, "bare_electron_affinity_eV": 3.66}, "fit": "2 cells of GaP(110) on 1 of MgAl₂O₄(110), with [001] along [1-10], in 46.0 Å² and 138 atoms; the film is strained by +4.9% and +4.9% in the plane and −2.0% along its normal", "values": {"valence_offset_eV": 3.3, "conduction_offset_eV": -1.76, "work_of_separation_J_per_m2": 1.18, "shortest_distance_across_A": 1.93, "interface_dipole_eV": 1.17, "alignment": "straddling (type I), with the lower conduction edge in GaP and the higher valence edge in GaP"}, "standard_errors": {}, "definitions": {"valence_offset_eV": "The film's valence edge less the substrate's.", "conduction_offset_eV": "The film's conduction edge less the substrate's.", "work_of_separation_J_per_m2": "The energy to part the interface into two relaxed slabs, with the film still strained.", "shortest_distance_across_A": "The shortest distance between an atom of the substrate and one of the film.", "interface_dipole_eV": "How far joining raises the film's levels against the substrate's, from where a common vacuum level puts them."}, "search": ["the learned potential PET-MAD, with D3's dispersion, relaxed 32 placings, and has a work of separation of 1.16 J/m² for this one", "MgAl₂O₄ ends, before relaxing and in one cell of its face, in AlO, O at 0.3 Å, Mg₂Al₂O₄ at 1.6 Å, Al₂O₂ at 2.9 Å (the cut goes through a plane of Al₂O₂, and leaves it partly filled, with AlO)", "GaP ends, before relaxing and in one cell of its face, in GaP, GaP at 1.9 Å"], "other_endings": [], "bonding": "shortest distance across 1.93 Å (Ga–O, the film's atom first); contacts within 1.17 times their covalent radii and 0.7 Å of both atoms' shortest: Ga–O 4.4 per nm² at 1.93–2.06 Å, P–Al 2.2 per nm² at 2.62 Å", "structure": {"cell_A": [[5.7, 0.0, 0.0], [0.0, 8.062, 0.0], [0.0, 0.0, 51.84]], "symbols": "O Al O Mg Mg Al Al O O O O O O Al Al O O Mg Mg Al Al O O O O O O Al Al O O Mg Mg Al Al O O O O O O Al Al O O Mg Mg Al Al O O O O O O Al Al O O Mg Mg Al Al O O O O O O Al Al O O Mg Mg Al Al O O O O O O Al Al O O Mg Mg Al Al O O O O O Al O Ga P Ga P Ga P Ga P Ga P Ga P Ga P Ga P Ga P Ga P Ga P Ga P Ga P Ga P Ga P Ga P Ga P Ga P Ga P Ga P", "substrate_atoms": 98, "positions_from_the_learned_potential_A": [[3.7, 4.55, 6.69], [3.01, 3.0, 7.02], [2.93, 1.2, 6.89], [2.95, 5.98, 7.88], [5.48, 4.13, 7.94], [1.57, 0.89, 8.16], [4.17, 0.88, 8.31], [4.21, 2.74, 8.35], [4.38, 7.2, 8.2], [1.48, 2.97, 7.95], [1.4, 7.17, 8.09], [2.78, 1.15, 9.51], [0.07, 0.91, 9.22], [0.06, 6.99, 9.38], [2.87, 3.04, 9.65], [2.86, 4.9, 9.63], [0.0, 5.12, 9.61], [0.01, 1.99, 10.89], [2.85, 7.97, 10.99], [4.29, 5.06, 10.93], [1.42, 5.05, 10.91], [1.26, 6.92, 10.92], [1.56, 3.14, 10.95], [4.46, 6.94, 10.94], [4.14, 3.13, 11.0], [5.7, 5.15, 12.2], [2.85, 4.93, 12.2], [2.85, 3.02, 12.35], [5.7, 7.05, 12.35], [0.0, 0.9, 12.51], [2.85, 1.12, 12.51], [2.85, 6.05, 13.78], [5.7, 4.03, 13.78], [1.43, 1.01, 13.78], [4.28, 1.01, 13.78], [4.12, 2.91, 13.78], [4.43, 7.16, 13.78], [1.58, 2.91, 13.78], [1.27, 7.16, 13.78], [2.85, 1.12, 15.05], [5.7, 0.9, 15.05], [0.0, 7.05, 15.2], [2.85, 3.02, 15.2], [2.85, 4.93, 15.36], [5.7, 5.15, 15.36], [5.7, 2.02, 16.63], [2.85, 0.0, 16.63], [4.28, 5.04, 16.63], [1.43, 5.04, 16.63], [1.27, 6.95, 16.63], [1.58, 3.13, 16.63], [4.43, 6.95, 16.63], [4.12, 3.13, 16.63], [0.0, 5.15, 17.9], [2.85, 4.93, 17.9], [2.85, 3.02, 18.05], [0.0, 7.05, 18.05], [5.7, 0.9, 18.21], [2.85, 1.12, 18.21], [2.85, 6.05, 19.48], [0.0, 4.03, 19.48], [1.43, 1.01, 19.48], [4.28, 1.01, 19.48], [4.12, 2.91, 19.48], [4.43, 7.16, 19.48], [1.58, 2.91, 19.48], [1.27, 7.16, 19.48], [2.85, 1.12, 20.75], [0.0, 0.9, 20.75], [0.0, 7.05, 20.9], [2.85, 3.02, 20.9], [2.85, 4.93, 21.06], [0.0, 5.15, 21.06], [0.0, 2.03, 22.32], [2.85, 7.98, 22.27], [4.28, 5.05, 22.33], [1.42, 5.05, 22.34], [1.25, 6.93, 22.32], [1.57, 3.15, 22.29], [4.45, 6.93, 22.33], [4.13, 3.15, 22.31], [5.69, 5.11, 23.69], [2.86, 4.93, 23.61], [2.85, 3.06, 23.65], [5.7, 6.99, 23.85], [5.68, 0.98, 23.99], [2.86, 1.17, 23.75], [2.87, 6.08, 25.25], [5.66, 3.99, 25.35], [1.52, 0.94, 24.95], [4.16, 0.94, 25.01], [4.12, 2.82, 25.17], [4.37, 7.25, 25.09], [1.54, 2.88, 25.02], [1.39, 7.25, 24.99], [2.78, 1.16, 26.41], [2.73, 3.04, 26.37], [3.0, 4.75, 26.68], [4.69, 3.0, 44.59], [3.57, 0.98, 45.15], [2.22, 0.99, 43.2], [0.84, 3.0, 43.15], [5.06, 3.0, 41.25], [3.66, 0.99, 41.27], [2.22, 0.99, 39.38], [0.83, 3.0, 39.38], [5.07, 3.0, 37.5], [3.68, 0.99, 37.5], [2.22, 0.99, 35.62], [0.83, 3.0, 35.62], [5.07, 3.0, 33.74], [3.68, 0.99, 33.74], [2.22, 0.99, 31.84], [0.82, 3.0, 31.84], [5.03, 3.01, 29.96], [3.67, 0.98, 29.93], [1.97, 0.85, 28.26], [0.75, 3.05, 28.03], [4.69, 7.03, 44.59], [3.57, 5.01, 45.15], [2.22, 5.02, 43.2], [0.84, 7.03, 43.15], [5.06, 7.03, 41.25], [3.66, 5.02, 41.27], [2.22, 5.02, 39.38], [0.83, 7.03, 39.38], [5.07, 7.03, 37.5], [3.68, 5.02, 37.5], [2.22, 5.02, 35.62], [0.83, 7.03, 35.62], [5.07, 7.03, 33.74], [3.68, 5.02, 33.74], [2.21, 5.02, 31.87], [0.83, 7.04, 31.87], [5.1, 7.03, 29.96], [3.7, 5.03, 30.02], [2.06, 5.13, 28.33], [0.66, 6.99, 28.0]], "relaxed_positions_A": [[3.7, 4.55, 6.69], [3.01, 3.0, 7.02], [2.93, 1.2, 6.89], [2.95, 5.98, 7.88], [5.48, 4.13, 7.94], [1.57, 0.89, 8.16], [4.17, 0.88, 8.31], [4.21, 2.74, 8.35], [4.38, 7.2, 8.2], [1.48, 2.97, 7.95], [1.4, 7.17, 8.09], [2.78, 1.15, 9.51], [0.07, 0.91, 9.22], [0.06, 6.99, 9.38], [2.87, 3.04, 9.65], [2.86, 4.9, 9.63], [0.0, 5.12, 9.61], [0.01, 1.99, 10.89], [2.85, 7.97, 10.99], [4.29, 5.06, 10.93], [1.42, 5.05, 10.91], [1.26, 6.92, 10.92], [1.56, 3.14, 10.95], [4.46, 6.94, 10.94], [4.14, 3.13, 11.0], [5.7, 5.15, 12.2], [2.85, 4.93, 12.2], [2.85, 3.02, 12.35], [5.7, 7.05, 12.35], [0.0, 0.9, 12.51], [2.85, 1.12, 12.51], [2.85, 6.05, 13.78], [5.7, 4.03, 13.78], [1.43, 1.01, 13.78], [4.28, 1.01, 13.78], [4.12, 2.91, 13.78], [4.43, 7.16, 13.78], [1.58, 2.91, 13.78], [1.27, 7.16, 13.78], [2.85, 1.12, 15.05], [5.7, 0.9, 15.05], [0.0, 7.05, 15.2], [2.85, 3.02, 15.2], [2.85, 4.93, 15.36], [5.7, 5.15, 15.36], [5.7, 2.02, 16.63], [2.85, 0.0, 16.63], [4.28, 5.04, 16.63], [1.43, 5.04, 16.63], [1.27, 6.95, 16.63], [1.58, 3.13, 16.63], [4.43, 6.95, 16.63], [4.12, 3.13, 16.63], [0.0, 5.15, 17.9], [2.85, 4.93, 17.9], [2.85, 3.02, 18.05], [0.0, 7.05, 18.05], [5.7, 0.9, 18.21], [2.85, 1.12, 18.21], [2.85, 6.05, 19.48], [0.0, 4.03, 19.48], [1.43, 1.01, 19.48], [4.28, 1.01, 19.48], [4.12, 2.91, 19.48], [4.43, 7.16, 19.48], [1.58, 2.91, 19.48], [1.27, 7.16, 19.48], [2.85, 1.12, 20.75], [0.0, 0.9, 20.75], [0.0, 7.05, 20.9], [2.85, 3.02, 20.9], [2.85, 4.93, 21.06], [0.0, 5.15, 21.06], [0.0, 2.03, 22.33], [2.85, 7.98, 22.28], [4.28, 5.05, 22.34], [1.42, 5.05, 22.34], [1.25, 6.93, 22.31], [1.57, 3.15, 22.29], [4.45, 6.93, 22.33], [4.14, 3.15, 22.31], [5.7, 5.11, 23.69], [2.86, 4.93, 23.62], [2.85, 3.06, 23.66], [5.7, 7.0, 23.86], [5.69, 0.98, 23.99], [2.87, 1.17, 23.76], [2.88, 6.07, 25.28], [5.66, 4.0, 25.37], [1.52, 0.93, 24.96], [4.17, 0.93, 25.02], [4.12, 2.83, 25.16], [4.37, 7.25, 25.08], [1.54, 2.88, 25.03], [1.4, 7.24, 24.99], [2.79, 1.16, 26.42], [2.74, 3.03, 26.37], [3.0, 4.73, 26.7], [4.67, 3.0, 44.61], [3.55, 0.98, 45.18], [2.19, 0.98, 43.22], [0.82, 3.0, 43.17], [5.03, 3.0, 41.27], [3.64, 0.99, 41.29], [2.19, 0.98, 39.4], [0.81, 3.0, 39.4], [5.04, 3.0, 37.52], [3.66, 0.98, 37.52], [2.19, 0.98, 35.64], [0.81, 3.0, 35.64], [5.04, 3.0, 33.76], [3.66, 0.98, 33.76], [2.2, 0.98, 31.86], [0.8, 2.99, 31.86], [5.02, 3.0, 29.99], [3.66, 0.97, 29.94], [1.97, 0.84, 28.28], [0.72, 3.03, 28.04], [4.67, 7.03, 44.61], [3.55, 5.01, 45.18], [2.19, 5.01, 43.22], [0.82, 7.03, 43.17], [5.03, 7.03, 41.27], [3.64, 5.02, 41.29], [2.19, 5.01, 39.4], [0.81, 7.03, 39.4], [5.04, 7.03, 37.52], [3.66, 5.01, 37.52], [2.19, 5.01, 35.64], [0.81, 7.03, 35.64], [5.04, 7.03, 33.76], [3.66, 5.01, 33.76], [2.19, 5.02, 31.89], [0.81, 7.04, 31.88], [5.08, 7.02, 29.97], [3.68, 5.03, 30.03], [2.05, 5.11, 28.34], [0.64, 6.98, 28.0]], "largest_force_eV_per_A": 0.077}, "notes_on_the_results": {"warnings": ["MgAl₂O₄'s bare levels, and so the dipole, are those of its partly filled plane, and may be far from a real surface's. So may the line-up, where the crystals hardly bond."]}, "run_times": ["structure search with the learned potential PET-MAD and D3 (138 atoms): 413 s on 16 vCPUs (AMD EPYC).", "r²SCAN+rVV10 potentials and edges of a bulk crystal in our DFT code, 2 runs (2 to 14 atoms): 3 to 4 s each on 16 vCPUs (AMD EPYC).", "HSE06 band edges of a bulk crystal in our DFT code, 2 runs (2 to 14 atoms): 8 to 11 s each on 16 vCPUs (Intel Xeon).", "r²SCAN+rVV10 relaxation of a slab in our DFT code, 3 runs (40 to 138 atoms): 30 to 141 s each on 16 vCPUs (AMD EPYC).", "r²SCAN+rVV10 single point of a slab in our DFT code, 3 runs (40 to 138 atoms): 28 to 118 s each on 16 vCPUs (AMD EPYC)."]}